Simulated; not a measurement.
{"formula": "TiMn5Rh6", "space_group": "Cmmm", "property": "magnetic ground state among collinear orders", "method": {"name": "r²SCAN", "program": "dft", "known_error": "On metals of V to Ni other than oxides and halides in our tests, it told rightly whether a magnet has a net moment or is an antiferromagnet in 82 of 96, made strong magnets' net moments 14% too large on average, and gave moments to 13 of 22 that have no magnetic order. Its competing phases and elements may have used any of our builds. Put on one zero, their energies agreed within 0.13 meV per atom in nine of ten, but about one magnetic run in fifty ended in another state."}, "notes": ["The moments are spins alone, and a site's is that within a sphere whose radius is about 0.4 of its atom's shortest bond.", "A label such as Mn1 counts that element's sites, in the structure's order.", "The polarisation is averaged over about 0.1 eV.", "Moments that are too large can reverse the polarisation's sign, as they do in iron.", "In our tests r²SCAN made most magnetic metals' net moments too large, a few by over half. A weak moment can be several times too large, and even a large one may not be real.", "r²SCAN's large moments on Mn made several metals' volumes over 5% too large in our tests."], "caution": "Some of these results are doubtful; see the notes after them.", "values": {"magnetic_order": "ferromagnetic", "kind_of_order_is_decided_in_this_method": true, "net_moment_μB_per_formula_unit": 21.98, "magnetisation_T": 1.52, "site_moments_μB": {"Ti": -0.23, "Mn1": 3.87, "Mn2": 3.76, "Mn3": 3.86, "Rh1": 0.55, "Rh2": 0.52}, "spin_polarisation_at_fermi_level_percent": 59, "list_of_orders": [{"order": "parallel spins", "energy_meV_per_magnetic_atom": 0}, {"order": "spins opposed in none of the Mn2–Mn2 pairs at 2.99 Å, none of the Mn1–Mn3 pairs at 3.03 Å, half of the Mn2–Mn3 pairs at 3.05 Å and all of the Mn3–Mn3 pairs at 3.05 Å", "energy_meV_per_magnetic_atom": 37}, {"order": "spins opposed in all of the Mn2–Mn2 pairs at 2.99 Å, none of the Mn1–Mn3 pairs at 3.03 Å, none of the Mn2–Mn3 pairs at 3.05 Å and all of the Mn3–Mn3 pairs at 3.05 Å", "energy_meV_per_magnetic_atom": 48}]}, "structure": {"cell": {"a": 4.293, "b": 12.898, "c": 6.09}, "sites": [["Ti", "2a", 0, 0, 0], ["Mn", "2d", 0, 0, 0.5], ["Mn", "4i", 0, 0.3308, 0], ["Mn", "4j", 0, 0.3341, 0.5], ["Rh", "4l", 0, 0.5, 0.2448], ["Rh", "8n", 0, 0.1653, 0.2482]], "relaxed_in": "r²SCAN", "starting_structure": "a guess, made by putting other elements into another crystal's structure, and relaxing or resizing it with learned potentials"}, "ground_state": {"method": "r²SCAN", "program": "dft", "energy_above_hull_meV_per_atom": 0}, "notes_on_the_results": {"notes": ["By their coarse meshes of k-points, the list's energies can be several meV off.", "This is the lowest state found from 28 collinear starts. The list's distances and energies, per Mn, are from rougher runs with fewer k-points, on the structure relaxed from parallel spins. With the two compared states relaxed and with the full k-points, the best other state lies 31 meV per Mn higher. The list leaves out further states, from +48 up."]}}